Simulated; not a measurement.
{"material": "Pbam Bi₂Al₄O₉(100) on P6₃/mmc WSe₂(0001)", "family": "junctions of semiconductors and insulators", "design": {"substrate": "WSe2", "film": "Bi2Al4O9", "fit": 1}, "method": "One abrupt interface between two stoichiometric slabs in vacuum, at 0 K, with the film strained to the substrate. Indices are on the axes of each space group's standard setting. Each crystal was relaxed beforehand in r²SCAN+rVV10 in VASP. The learned potential PET-MAD ranked its faces and endings, and with D3 chose the arrangement, and but for magnetic metals and some other magnets set the film's thinning and inner displacements and each slab's far face, which DFT holds as they are. r²SCAN+rVV10 in our DFT code (PAW, 480 eV, dipole correction) relaxed up to 6 Å on each side of the interface, and the same atoms of each slab alone, for up to three pairs of endings. The values are those of the pair with the highest work of separation less the cost of its two cuts, which is the potential's less what the bare slabs gain in DFT. Band edges are those of the unstrained bulk crystals in HSE06, plus any spin–orbit shift from r²SCAN in VASP, lined up by the atoms' potentials in each slab's middle, and followed to the interface along any field there.", "check_against_measurements": {"summary": "The valence offsets were compared with published measurements on 103 pairs, whatever face was measured, and the conduction offsets on 40, many of them derived from measured gaps. They were 0.91 and 0.93 eV off (root mean square). Half of the valence offsets were within 0.38 eV, but 19 missed by over 1 eV, and the worst by 3.9 eV. Sorted afterwards, those with a face that is said to be made neutral by a partly filled plane, or with a warning of a field, did no better than predicting no change, and those with a gap of over 6 eV were about 1.2 eV off. The work and the dipole are unchecked. About a fifth of the library was added after this comparison: most of its magnets, ordered alloys and semimetals, every crystal of over 24 atoms, and those with Pr, Nd or a noble gas.", "properties": {"valence offset": {"bar": "missed, with a mean error in a change of 0.92 eV, against a bar of 0.35 and 1.76 for predicting no change", "least_change_taken_as_resolved": "0.95 eV"}, "conduction offset": {"bar": "missed, with a mean error in a change of 0.70 eV, against a bar of 0.35 and 1.42 for predicting no change", "least_change_taken_as_resolved": "0.95 eV"}}}, "warnings": ["Only those faces of Bi₂Al₄O₉ that have small cells were tried, so it may have one of lower energy.", "Nothing tests how far the two crystals would react in time, or whether this interface could be grown. Other faces, endings or oxygen contents can give very different values."], "substrate": {"formula": "WSe2", "space_group": "P6_3/mmc", "lattice_lengths_A": [3.299, 3.299, 13.083], "face": "(0001)", "cells_in_the_ending": 1, "outer_planes_before_relaxing": "Se, W at 1.7 Å", "on_the_relaxed_bare_face": "each element's outermost atom lies at a depth of 0.0 Å for Se and 1.7 Å for W", "hse06_gap_eV": 1.42, "r2scan_rvv10_gap_without_spin_orbit_coupling_eV": 1.12, "spin_orbit_coupling_included": true, "bare_ionisation_energy_eV": 5.12, "bare_electron_affinity_eV": 3.7}, "film": {"formula": "Bi2Al4O9", "space_group": "Pbam", "lattice_lengths_A": [7.695, 8.102, 5.677], "face": "(100)", "cells_in_the_ending": 1, "outer_planes_before_relaxing": "Bi, AlO₄ at 1.5 Å, Al₂O at 2.6 Å", "on_the_relaxed_bare_face": "each element's outermost atom lies at a depth of 0.0 Å for Bi, 1.1 Å for O and 2.1 Å for Al", "note": "The lattice lengths are the unstrained crystal's, and the bare levels the strained film's.", "hse06_gap_eV": 3.86, "r2scan_rvv10_gap_without_spin_orbit_coupling_eV": 3.17, "spin_orbit_coupling_included": true, "bare_ionisation_energy_eV": 5.82, "bare_electron_affinity_eV": 1.96}, "fit": "2 cells of Bi₂Al₄O₉(100) on 10 of WSe₂(0001), with [001] along [1-100], in 94.3 Å² and 270 atoms; the film is strained by +1.8% and +0.7% in the plane and −0.9% along its normal", "values": {"valence_offset_eV": -0.61, "conduction_offset_eV": 1.83, "work_of_separation_J_per_m2": 0.15, "shortest_distance_across_A": 3.5, "interface_dipole_eV": 0.09, "alignment": "straddling (type I), with the lower conduction edge in WSe₂ and the higher valence edge in WSe₂"}, "standard_errors": {}, "definitions": {"valence_offset_eV": "The film's valence edge less the substrate's.", "conduction_offset_eV": "The film's conduction edge less the substrate's.", "work_of_separation_J_per_m2": "The energy to part the interface into two relaxed slabs, with the film still strained.", "shortest_distance_across_A": "The shortest distance between an atom of the substrate and one of the film.", "interface_dipole_eV": "How far joining raises the film's levels against the substrate's, from where a common vacuum level puts them."}, "search": ["the learned potential PET-MAD, with D3's dispersion, relaxed 32 placings, and has a work of separation of 0.20 J/m² for this one", "WSe₂ ends, before relaxing and in one cell of its face, in Se, W at 1.7 Å", "Bi₂Al₄O₉ ends, before relaxing and in one cell of its face, in Bi, AlO₄ at 1.5 Å, Al₂O at 2.6 Å"], "other_endings": [], "bonding": "shortest distance across 3.50 Å (Bi–Se, the film's atom first); contacts within 1.17 times their covalent radii and 0.7 Å of both atoms' shortest: none", "structure": {"cell_A": [[0.0, 5.715, 0.0], [-16.497, 0.0, 0.0], [0.0, 0.0, 60.48]], "symbols": "Se W Se Se W Se Se W Se Se W Se Se W Se Se W Se Se W Se Se W Se Se W Se Se W Se Se W Se Se W Se Se W Se Se W Se Se W Se Se W Se Se W Se Se W Se Se W Se Se W Se Se W Se Se W Se Se W Se Se W Se Se W Se Se W Se Se W Se Se W Se Se W Se Se W Se Se W Se Se W Se Se W Se Se W Se Se W Se Se W Se Se W Se Se W Se Se W Se Se W Se Bi Al O O O O Al Al O O O O O Al Bi Bi Al O O O O Al Al O O O O O Al Bi Bi Al O O O O Al Al O O O O O Al Bi Bi Al O O O O Al Al O O O O O Al Bi Bi Al O O O O Al Al O O O O O Al Bi Bi Al O O O O Al Al O O O O O Al Bi Bi Al O O O O Al Al O O O O O Al Bi Bi Al O O O O Al Al O O O O O Al Bi Bi Al O O O O Al Al O O O O O Al Bi Bi Al O O O O Al Al O O O O O Al Bi", "substrate_atoms": 120, "positions_from_the_learned_potential_A": [[-11.54, 0.95, 7.04], [-13.19, 1.9, 8.7], [-11.54, 0.95, 10.36], [-13.2, 1.9, 13.68], [-11.55, 0.95, 15.34], [-13.2, 1.9, 17.01], [-11.55, 0.95, 20.22], [-13.2, 1.9, 21.88], [-11.55, 0.95, 23.55], [-13.24, 1.91, 26.86], [-11.59, 0.96, 28.52], [-13.24, 1.91, 30.18], [-13.19, 3.8, 7.04], [-14.84, 4.76, 8.7], [-13.19, 3.8, 10.36], [-14.85, 4.76, 13.68], [-13.2, 3.81, 15.34], [-14.85, 4.76, 17.01], [-13.2, 3.81, 20.22], [-14.85, 4.76, 21.88], [-13.2, 3.81, 23.55], [-14.89, 4.77, 26.86], [-13.24, 3.81, 28.52], [-14.88, 4.77, 30.19], [-8.24, 0.95, 7.04], [-9.89, 1.9, 8.7], [-8.24, 0.95, 10.36], [-9.9, 1.9, 13.68], [-8.25, 0.95, 15.34], [-9.9, 1.9, 17.01], [-8.25, 0.95, 20.22], [-9.9, 1.9, 21.88], [-8.25, 0.95, 23.55], [-9.93, 1.91, 26.86], [-8.28, 0.96, 28.53], [-9.93, 1.91, 30.19], [-9.89, 3.8, 7.04], [-11.54, 4.76, 8.7], [-9.89, 3.8, 10.36], [-11.55, 4.76, 13.68], [-9.9, 3.81, 15.34], [-11.55, 4.76, 17.01], [-9.9, 3.81, 20.22], [-11.55, 4.76, 21.88], [-9.9, 3.81, 23.55], [-11.58, 4.77, 26.86], [-9.93, 3.81, 28.52], [-11.59, 4.75, 30.16], [-4.94, 0.95, 7.04], [-6.59, 1.9, 8.7], [-4.95, 0.95, 10.36], [-6.6, 1.9, 13.68], [-4.95, 0.95, 15.34], [-6.6, 1.9, 17.01], [-4.95, 0.95, 20.22], [-6.6, 1.9, 21.88], [-4.95, 0.95, 23.55], [-6.64, 1.92, 26.86], [-4.99, 0.97, 28.52], [-6.64, 1.92, 30.19], [-6.59, 3.8, 7.04], [-8.24, 4.76, 8.7], [-6.59, 3.8, 10.36], [-8.25, 4.76, 13.68], [-6.6, 3.81, 15.34], [-8.25, 4.76, 17.01], [-6.6, 3.81, 20.22], [-8.25, 4.76, 21.88], [-6.6, 3.81, 23.55], [-8.29, 4.77, 26.86], [-6.64, 3.82, 28.53], [-8.29, 4.77, 30.2], [-1.64, 0.95, 7.04], [-3.3, 1.9, 8.7], [-1.65, 0.95, 10.36], [-3.3, 1.9, 13.68], [-1.65, 0.95, 15.34], [-3.3, 1.9, 17.01], [-1.65, 0.95, 20.22], [-3.3, 1.9, 21.88], [-1.65, 0.95, 23.55], [-3.34, 1.93, 26.86], [-1.68, 0.97, 28.52], [-3.34, 1.95, 30.16], [-3.29, 3.8, 7.04], [-4.95, 4.76, 8.7], [-3.3, 3.8, 10.36], [-4.95, 4.76, 13.68], [-3.3, 3.81, 15.34], [-4.95, 4.76, 17.01], [-3.3, 3.81, 20.22], [-4.95, 4.76, 21.88], [-3.3, 3.81, 23.55], [-4.99, 4.78, 26.86], [-3.34, 3.84, 28.51], [-4.99, 4.78, 30.18], [-14.84, 0.95, 7.04], [-16.49, 1.9, 8.7], [-14.84, 0.95, 10.36], [-0.0, 1.9, 13.68], [-14.85, 0.95, 15.34], [-0.0, 1.9, 17.01], [-14.85, 0.95, 20.22], [-0.0, 1.9, 21.88], [-14.85, 0.95, 23.55], [-0.03, 1.92, 26.86], [-14.89, 0.96, 28.53], [-0.04, 1.92, 30.2], [-16.49, 3.8, 7.04], [-1.65, 4.76, 8.7], [-16.49, 3.8, 10.36], [-1.65, 4.76, 13.68], [-0.0, 3.81, 15.34], [-1.65, 4.76, 17.01], [-0.0, 3.81, 20.22], [-1.65, 4.76, 21.88], [-0.0, 3.81, 23.55], [-1.68, 4.78, 26.86], [-0.04, 3.82, 28.53], [-1.68, 4.78, 30.18], [-9.14, 0.42, 53.44], [-7.95, 3.29, 51.36], [-2.57, 0.43, 52.25], [-2.63, 3.29, 52.05], [-8.44, 1.81, 52.12], [-8.42, 4.77, 52.12], [-10.53, 4.7, 51.08], [-10.52, 1.88, 51.09], [-6.35, 3.27, 50.77], [-3.75, 4.68, 49.98], [-3.74, 1.9, 49.98], [-9.27, 3.29, 50.05], [-9.79, 0.43, 50.0], [-4.87, 3.29, 49.87], [-7.56, 0.44, 49.71], [-3.43, 0.43, 48.46], [-8.9, 3.29, 48.28], [-5.6, 0.43, 48.28], [-5.42, 3.29, 48.2], [-7.85, 4.72, 48.11], [-7.85, 1.86, 48.11], [-6.12, 1.92, 47.17], [-6.13, 4.66, 47.18], [-10.25, 3.29, 47.18], [-4.42, 1.86, 46.22], [-4.43, 4.71, 46.22], [-6.83, 3.29, 46.12], [-6.68, 0.44, 46.07], [-3.34, 3.29, 46.05], [-8.85, 0.42, 45.91], [-4.72, 0.42, 44.63], [-7.46, 3.29, 44.48], [-2.56, 0.44, 44.47], [-2.71, 3.3, 44.41], [-8.54, 1.86, 44.32], [-8.55, 4.71, 44.32], [-10.25, 4.66, 43.36], [-10.25, 1.92, 43.37], [-6.13, 3.29, 43.36], [-3.71, 4.72, 42.41], [-3.7, 1.88, 42.41], [-9.54, 3.29, 42.31], [-9.7, 0.43, 42.26], [-4.79, 3.3, 42.24], [-7.53, 0.44, 42.1], [-3.41, 0.45, 40.82], [-8.91, 3.3, 40.67], [-5.57, 0.42, 40.65], [-5.42, 3.29, 40.6], [-7.83, 4.72, 40.5], [-7.82, 1.88, 40.51], [-6.12, 1.92, 39.55], [-6.13, 4.66, 39.55], [-10.25, 3.29, 39.55], [-4.4, 1.84, 38.66], [-4.39, 4.71, 38.59], [-6.83, 3.3, 38.54], [-6.65, 0.42, 38.44], [-3.35, 3.26, 38.44], [-8.82, 0.45, 38.25], [-4.69, 0.43, 37.01], [-7.37, 3.37, 36.87], [-2.44, 0.48, 36.74], [-3.01, 3.14, 36.67], [-8.45, 1.94, 36.75], [-8.55, 4.71, 36.72], [-10.02, 4.8, 35.55], [-9.91, 1.96, 35.7], [-5.89, 3.53, 35.99], [-3.69, 4.84, 34.79], [-4.17, 1.89, 34.4], [-9.65, 3.34, 34.66], [-9.72, 0.58, 34.46], [-4.32, 3.31, 35.36], [-3.2, 0.49, 33.29], [-0.89, 0.42, 53.44], [-16.2, 3.29, 51.36], [-10.82, 0.43, 52.25], [-10.87, 3.29, 52.05], [-0.19, 1.81, 52.12], [-0.17, 4.77, 52.12], [-2.28, 4.7, 51.08], [-2.27, 1.88, 51.09], [-14.59, 3.27, 50.77], [-12.0, 4.68, 49.98], [-11.99, 1.9, 49.98], [-1.02, 3.29, 50.05], [-1.54, 0.43, 50.0], [-13.12, 3.29, 49.87], [-15.81, 0.44, 49.71], [-11.68, 0.43, 48.46], [-0.65, 3.29, 48.28], [-13.85, 0.43, 48.28], [-13.67, 3.29, 48.2], [-16.1, 4.72, 48.11], [-16.1, 1.86, 48.11], [-14.37, 1.92, 47.17], [-14.38, 4.66, 47.18], [-2.0, 3.29, 47.18], [-12.67, 1.86, 46.22], [-12.68, 4.71, 46.22], [-15.08, 3.29, 46.12], [-14.93, 0.44, 46.07], [-11.59, 3.29, 46.05], [-0.6, 0.42, 45.91], [-12.97, 0.42, 44.63], [-15.71, 3.29, 44.48], [-10.81, 0.44, 44.47], [-10.96, 3.3, 44.41], [-0.29, 1.86, 44.32], [-0.31, 4.71, 44.32], [-2.0, 4.66, 43.36], [-2.0, 1.92, 43.37], [-14.37, 3.29, 43.36], [-11.96, 4.72, 42.41], [-11.95, 1.88, 42.41], [-1.29, 3.29, 42.31], [-1.45, 0.43, 42.26], [-13.04, 3.3, 42.24], [-15.78, 0.44, 42.1], [-11.65, 0.45, 40.82], [-0.66, 3.3, 40.67], [-13.82, 0.42, 40.65], [-13.67, 3.29, 40.6], [-16.08, 4.72, 40.5], [-16.07, 1.88, 40.51], [-14.37, 1.92, 39.55], [-14.38, 4.66, 39.55], [-2.0, 3.29, 39.55], [-12.66, 1.85, 38.65], [-12.63, 4.72, 38.61], [-15.08, 3.3, 38.54], [-14.9, 0.43, 38.44], [-11.6, 3.27, 38.44], [-0.58, 0.47, 38.26], [-12.95, 0.42, 37.01], [-15.62, 3.39, 36.87], [-10.69, 0.48, 36.73], [-11.25, 3.19, 36.67], [-0.19, 1.95, 36.73], [-0.31, 4.72, 36.73], [-1.77, 4.81, 35.56], [-1.66, 1.97, 35.68], [-14.14, 3.63, 36.01], [-11.91, 4.83, 34.72], [-12.46, 1.87, 34.51], [-1.4, 3.36, 34.66], [-1.48, 0.58, 34.46], [-12.57, 3.35, 35.37], [-11.45, 0.58, 33.3]], "relaxed_positions_A": [[-11.54, 0.95, 7.04], [-13.19, 1.9, 8.7], [-11.54, 0.95, 10.36], [-13.2, 1.9, 13.68], [-11.55, 0.95, 15.34], [-13.2, 1.9, 17.01], [-11.55, 0.95, 20.22], [-13.2, 1.9, 21.88], [-11.55, 0.95, 23.55], [-13.23, 1.9, 26.82], [-11.58, 0.95, 28.5], [-13.23, 1.9, 30.16], [-13.19, 3.8, 7.04], [-14.84, 4.76, 8.7], [-13.19, 3.8, 10.36], [-14.85, 4.76, 13.68], [-13.2, 3.81, 15.34], [-14.85, 4.76, 17.01], [-13.2, 3.81, 20.22], [-14.85, 4.76, 21.88], [-13.2, 3.81, 23.55], [-14.88, 4.76, 26.82], [-13.23, 3.8, 28.48], [-14.88, 4.76, 30.16], [-8.24, 0.95, 7.04], [-9.89, 1.9, 8.7], [-8.24, 0.95, 10.36], [-9.9, 1.9, 13.68], [-8.25, 0.95, 15.34], [-9.9, 1.9, 17.01], [-8.25, 0.95, 20.22], [-9.9, 1.9, 21.88], [-8.25, 0.95, 23.55], [-9.93, 1.9, 26.83], [-8.27, 0.95, 28.49], [-9.92, 1.91, 30.16], [-9.89, 3.8, 7.04], [-11.54, 4.76, 8.7], [-9.89, 3.8, 10.36], [-11.55, 4.76, 13.68], [-9.9, 3.81, 15.34], [-11.55, 4.76, 17.01], [-9.9, 3.81, 20.22], [-11.55, 4.76, 21.88], [-9.9, 3.81, 23.55], [-11.58, 4.76, 26.82], [-9.92, 3.81, 28.49], [-11.58, 4.74, 30.14], [-4.94, 0.95, 7.04], [-6.59, 1.9, 8.7], [-4.95, 0.95, 10.36], [-6.6, 1.9, 13.68], [-4.95, 0.95, 15.34], [-6.6, 1.9, 17.01], [-4.95, 0.95, 20.22], [-6.6, 1.9, 21.88], [-4.95, 0.95, 23.55], [-6.63, 1.91, 26.82], [-4.98, 0.96, 28.48], [-6.63, 1.91, 30.16], [-6.59, 3.8, 7.04], [-8.24, 4.76, 8.7], [-6.59, 3.8, 10.36], [-8.25, 4.76, 13.68], [-6.6, 3.81, 15.34], [-8.25, 4.76, 17.01], [-6.6, 3.81, 20.22], [-8.25, 4.76, 21.88], [-6.6, 3.81, 23.55], [-8.28, 4.76, 26.82], [-6.63, 3.81, 28.49], [-8.28, 4.76, 30.17], [-1.64, 0.95, 7.04], [-3.3, 1.9, 8.7], [-1.65, 0.95, 10.36], [-3.3, 1.9, 13.68], [-1.65, 0.95, 15.34], [-3.3, 1.9, 17.01], [-1.65, 0.95, 20.22], [-3.3, 1.9, 21.88], [-1.65, 0.95, 23.55], [-3.33, 1.92, 26.82], [-1.67, 0.96, 28.48], [-3.33, 1.94, 30.12], [-3.29, 3.8, 7.04], [-4.95, 4.76, 8.7], [-3.3, 3.8, 10.36], [-4.95, 4.76, 13.68], [-3.3, 3.81, 15.34], [-4.95, 4.76, 17.01], [-3.3, 3.81, 20.22], [-4.95, 4.76, 21.88], [-3.3, 3.81, 23.55], [-4.99, 4.77, 26.82], [-3.33, 3.83, 28.47], [-4.98, 4.77, 30.15], [-14.84, 0.95, 7.04], [-16.49, 1.9, 8.7], [-14.84, 0.95, 10.36], [0.0, 1.9, 13.68], [-14.85, 0.95, 15.34], [0.0, 1.9, 17.01], [-14.85, 0.95, 20.22], [0.0, 1.9, 21.88], [-14.85, 0.95, 23.55], [-0.02, 1.91, 26.82], [-14.88, 0.95, 28.49], [-0.03, 1.91, 30.16], [-16.49, 3.8, 7.04], [-1.65, 4.76, 8.7], [-16.49, 3.8, 10.36], [-1.65, 4.76, 13.68], [0.0, 3.81, 15.34], [-1.65, 4.76, 17.01], [0.0, 3.81, 20.22], [-1.65, 4.76, 21.88], [0.0, 3.81, 23.55], [-1.67, 4.77, 26.81], [-0.03, 3.81, 28.49], [-1.67, 4.77, 30.15], [-9.14, 0.44, 53.45], [-7.95, 3.3, 51.37], [-2.57, 0.44, 52.26], [-2.63, 3.3, 52.06], [-8.44, 1.82, 52.13], [-8.42, 4.78, 52.13], [-10.53, 4.71, 51.09], [-10.52, 1.89, 51.1], [-6.35, 3.28, 50.78], [-3.75, 4.69, 49.99], [-3.74, 1.91, 49.99], [-9.27, 3.3, 50.06], [-9.79, 0.44, 50.01], [-4.87, 3.3, 49.88], [-7.56, 0.45, 49.72], [-3.43, 0.44, 48.46], [-8.9, 3.3, 48.29], [-5.6, 0.44, 48.29], [-5.42, 3.3, 48.21], [-7.85, 4.74, 48.12], [-7.85, 1.87, 48.12], [-6.12, 1.93, 47.18], [-6.13, 4.67, 47.19], [-10.25, 3.3, 47.18], [-4.42, 1.87, 46.23], [-4.43, 4.72, 46.23], [-6.83, 3.31, 46.13], [-6.68, 0.45, 46.08], [-3.34, 3.3, 46.06], [-8.85, 0.43, 45.92], [-4.72, 0.43, 44.64], [-7.46, 3.3, 44.49], [-2.56, 0.45, 44.48], [-2.71, 3.31, 44.42], [-8.54, 1.87, 44.33], [-8.55, 4.72, 44.33], [-10.25, 4.67, 43.37], [-10.25, 1.93, 43.38], [-6.13, 3.31, 43.37], [-3.71, 4.73, 42.42], [-3.7, 1.89, 42.41], [-9.54, 3.3, 42.32], [-9.7, 0.44, 42.27], [-4.79, 3.31, 42.25], [-7.53, 0.46, 42.1], [-3.41, 0.46, 40.83], [-8.91, 3.31, 40.68], [-5.57, 0.44, 40.66], [-5.42, 3.3, 40.61], [-7.83, 4.73, 40.51], [-7.82, 1.89, 40.52], [-6.12, 1.93, 39.56], [-6.13, 4.67, 39.56], [-10.25, 3.3, 39.56], [-4.41, 1.85, 38.66], [-4.39, 4.72, 38.6], [-6.82, 3.31, 38.54], [-6.65, 0.44, 38.44], [-3.36, 3.27, 38.45], [-8.82, 0.45, 38.26], [-4.69, 0.44, 37.03], [-7.38, 3.37, 36.87], [-2.45, 0.48, 36.74], [-3.01, 3.16, 36.67], [-8.46, 1.95, 36.76], [-8.55, 4.71, 36.72], [-10.02, 4.8, 35.57], [-9.92, 1.97, 35.7], [-5.9, 3.51, 35.98], [-3.69, 4.84, 34.78], [-4.14, 1.9, 34.38], [-9.66, 3.34, 34.66], [-9.71, 0.58, 34.46], [-4.32, 3.32, 35.36], [-3.19, 0.49, 33.3], [-0.89, 0.44, 53.45], [-16.2, 3.3, 51.37], [-10.82, 0.44, 52.26], [-10.87, 3.3, 52.06], [-0.19, 1.82, 52.13], [-0.17, 4.78, 52.13], [-2.28, 4.71, 51.09], [-2.27, 1.89, 51.1], [-14.6, 3.28, 50.78], [-12.0, 4.69, 49.99], [-11.99, 1.91, 49.99], [-1.02, 3.3, 50.06], [-1.54, 0.44, 50.01], [-13.12, 3.3, 49.88], [-15.81, 0.45, 49.72], [-11.68, 0.44, 48.46], [-0.65, 3.3, 48.29], [-13.85, 0.44, 48.29], [-13.67, 3.3, 48.21], [-16.1, 4.74, 48.12], [-16.1, 1.87, 48.12], [-14.37, 1.93, 47.18], [-14.38, 4.67, 47.19], [-2.0, 3.3, 47.18], [-12.67, 1.87, 46.23], [-12.68, 4.72, 46.23], [-15.08, 3.31, 46.13], [-14.93, 0.45, 46.08], [-11.59, 3.3, 46.06], [-0.6, 0.43, 45.92], [-12.97, 0.43, 44.64], [-15.71, 3.3, 44.49], [-10.81, 0.45, 44.48], [-10.96, 3.31, 44.42], [-0.3, 1.87, 44.33], [-0.31, 4.72, 44.33], [-2.01, 4.67, 43.37], [-2.0, 1.93, 43.38], [-14.37, 3.31, 43.37], [-11.96, 4.73, 42.42], [-11.95, 1.89, 42.41], [-1.29, 3.3, 42.32], [-1.45, 0.44, 42.27], [-13.04, 3.31, 42.25], [-15.78, 0.46, 42.1], [-11.65, 0.46, 40.83], [-0.66, 3.31, 40.68], [-13.82, 0.44, 40.66], [-13.67, 3.3, 40.61], [-16.08, 4.73, 40.51], [-16.07, 1.89, 40.52], [-14.37, 1.93, 39.56], [-14.38, 4.67, 39.56], [-2.0, 3.3, 39.56], [-12.66, 1.86, 38.65], [-12.64, 4.73, 38.61], [-15.07, 3.31, 38.54], [-14.9, 0.44, 38.44], [-11.61, 3.28, 38.45], [-0.57, 0.47, 38.27], [-12.94, 0.45, 37.03], [-15.63, 3.39, 36.88], [-10.7, 0.49, 36.73], [-11.25, 3.21, 36.67], [-0.2, 1.95, 36.75], [-0.31, 4.72, 36.74], [-1.77, 4.81, 35.58], [-1.67, 1.97, 35.7], [-14.15, 3.58, 35.99], [-11.92, 4.84, 34.71], [-12.41, 1.89, 34.48], [-1.41, 3.36, 34.67], [-1.47, 0.58, 34.46], [-12.57, 3.36, 35.36], [-11.43, 0.58, 33.3]], "largest_force_eV_per_A": 0.033}, "run_times": ["structure search with the learned potential PET-MAD and D3 (270 atoms): 805 s on 16 vCPUs (AMD EPYC).", "r²SCAN+rVV10 potentials and edges of a bulk crystal in our DFT code, 2 runs (6 to 30 atoms): 6 to 7 s each on 16 vCPUs (AMD EPYC).", "HSE06 band edges of a bulk crystal in our DFT code (6 atoms): 15 s on 16 vCPUs (AMD EPYC).", "HSE06 band edges of a bulk crystal in our DFT code (30 atoms): 16 s on 60 vCPUs (AMD EPYC).", "r²SCAN+rVV10 relaxation of a slab in our DFT code (270 atoms): 775 s on 60 vCPUs (AMD EPYC).", "r²SCAN+rVV10 single point of a slab in our DFT code (270 atoms): 365 s on 60 vCPUs (Intel Xeon).", "r²SCAN+rVV10 relaxation of a slab in our DFT code, 2 runs (120 to 150 atoms): 150 to 232 s each on 16 vCPUs (AMD EPYC).", "r²SCAN+rVV10 single point of a slab in our DFT code, 2 runs (120 to 150 atoms): 86 to 213 s each on 16 vCPUs (AMD EPYC)."]}